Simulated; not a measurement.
{"material": "amorphous Si₆₈Al₃₂ oxide", "family": "silicate, aluminate and oxynitride glasses", "design": {"Al": 32, "Mg": 0, "Sr": 0, "La": 0, "Y": 0, "Sc": 0, "Ta": 0, "Ti": 0, "nitrogen": 0}, "nominal_atomic_percent": {"Si": 23.94, "Al": 11.27, "O": 64.79}, "method": "One small cell of this glass, which a learned potential quenched from the melt. r²SCAN in the DFT code relaxed the atoms without spin, in a cell whose volume the potential had set, and HSE06 was run on the result. A gap lies between a cell's highest filled and lowest empty levels at Γ, so tail and defect states count. The formation energy is from the elements' crystals and O₂ and N₂ molecules, with no correction. The quench is many orders of magnitude faster than any real melt's, and the glass has no hydrogen or pores, so a deposited film may be denser or lighter. This composition may crystallise or unmix when it is really melted.", "check_against_measurements": "None of these values has been checked against measurements.", "atoms_in_the_cell": {"Al": 10, "O": 53, "Si": 19}, "shows_crystalline_order": false, "formation_energy_ev_per_atom": -2.935, "r2scan_gap_ev": 4.684, "hse06_gap_ev": 5.781, "relaxation": {"converged": true, "steps": 10, "energy_change_ev": -0.084, "largest_force_left_ev_per_angstrom": 0.06}, "structure_from_the_learned_potential": {"cubic_cell_side_angstrom": 10.522, "positions_angstrom": {"Al": [[6.984, 4.727, 0.46], [10.006, 3.119, 0.933], [1.917, 5.98, 7.286], [7.624, 2.98, 2.545], [5.983, 8.292, 0.082], [6.848, 3.502, 7.813], [9.89, 9.829, 5.335], [3.153, 2.055, 4.172], [9.457, 10.365, 0.097], [4.341, 4.375, 8.778]], "O": [[1.009, 3.972, 0.857], [8.676, 5.839, 5.078], [1.813, 6.842, 5.802], [3.394, 0.629, 7.27], [7.288, 1.836, 7.899], [4.186, 2.661, 2.941], [3.17, 0.692, 9.978], [6.988, 1.384, 2.255], [9.334, 8.366, 4.565], [9.856, 0.811, 4.535], [0.85, 9.385, 6.083], [5.669, 10.266, 6.195], [8.454, 4.14, 6.961], [3.566, 5.085, 7.163], [3.327, 4.965, 1.988], [9.048, 6.1, 8.576], [4.601, 4.894, 4.335], [9.909, 1.322, 7.731], [7.178, 7.175, 3.388], [3.695, 0.246, 4.48], [7.324, 8.0, 9.561], [7.614, 3.54, 4.234], [3.442, 8.816, 6.16], [6.197, 4.42, 9.311], [1.685, 2.208, 8.553], [1.549, 6.516, 0.689], [9.873, 3.566, 9.113], [7.269, 10.072, 4.053], [1.599, 7.068, 8.634], [3.552, 2.876, 5.642], [3.164, 4.868, 9.926], [1.789, 9.051, 10.456], [8.126, 6.064, 0.479], [9.992, 8.001, 10.17], [2.179, 8.713, 3.894], [8.239, 3.524, 0.903], [3.329, 10.025, 1.846], [8.317, 10.249, 6.494], [6.031, 4.24, 1.968], [9.661, 2.566, 2.594], [8.905, 10.154, 1.699], [4.506, 9.018, 10.156], [8.457, 10.356, 9.23], [5.77, 4.072, 6.613], [6.534, 9.232, 1.717], [10.071, 3.461, 5.006], [1.495, 2.08, 3.788], [5.571, 7.03, 1.27], [0.554, 4.899, 7.26], [4.309, 2.661, 8.613], [7.113, 8.034, 5.784], [10.308, 1.486, 10.424], [4.785, 8.496, 3.497]], "Si": [[5.978, 7.856, 2.584], [3.477, 9.462, 3.335], [3.18, 1.545, 8.604], [7.502, 10.422, 2.459], [9.686, 4.765, 7.972], [8.146, 7.31, 4.701], [3.229, 9.795, 0.201], [4.059, 10.286, 6.116], [1.974, 8.388, 5.516], [4.364, 4.237, 5.855], [8.608, 7.053, 9.841], [1.14, 7.597, 10.066], [8.662, 4.225, 5.223], [4.548, 4.216, 2.789], [2.257, 5.017, 0.737], [8.396, 0.698, 7.89], [10.444, 2.194, 4.007], [0.142, 2.126, 8.9], [7.018, 9.644, 5.601]]}}, "structure_relaxed_by_dft": {"cubic_cell_side_angstrom": 10.522, "positions_angstrom": {"Al": [[6.985, 4.68, 0.439], [10.026, 3.158, 0.988], [1.915, 5.973, 7.261], [7.607, 2.994, 2.551], [6.007, 8.336, 0.091], [6.85, 3.506, 7.789], [9.921, 9.834, 5.331], [3.145, 2.045, 4.161], [9.377, 0.035, 0.169], [4.335, 4.344, 8.752]], "O": [[1.035, 3.967, 0.864], [8.691, 5.868, 5.078], [1.81, 6.821, 5.766], [3.364, 0.593, 7.28], [7.289, 1.841, 7.885], [4.203, 2.641, 2.951], [3.112, 0.687, 9.973], [6.957, 1.403, 2.314], [9.327, 8.388, 4.567], [9.823, 0.84, 4.584], [0.874, 9.379, 6.07], [5.661, 10.266, 6.231], [8.453, 4.134, 6.93], [3.558, 5.073, 7.148], [3.355, 4.943, 1.983], [9.002, 6.104, 8.535], [4.618, 4.873, 4.328], [9.918, 1.313, 7.754], [7.188, 7.189, 3.376], [3.689, 0.239, 4.489], [7.357, 8.004, 9.598], [7.61, 3.591, 4.219], [3.452, 8.781, 6.143], [6.2, 4.393, 9.287], [1.684, 2.246, 8.542], [1.595, 6.496, 0.688], [9.867, 3.599, 9.089], [7.255, 10.063, 4.091], [1.619, 7.041, 8.619], [3.509, 2.886, 5.628], [3.188, 4.838, 9.919], [1.812, 9.009, 10.437], [8.124, 6.004, 0.459], [10.019, 7.878, 10.17], [2.176, 8.697, 3.879], [8.24, 3.473, 0.894], [3.339, 10.01, 1.836], [8.311, 10.226, 6.536], [6.044, 4.224, 1.963], [9.646, 2.562, 2.617], [8.905, 10.223, 1.757], [4.534, 9.056, 10.133], [8.431, 10.42, 9.286], [5.744, 4.05, 6.616], [6.545, 9.263, 1.735], [10.091, 3.491, 4.982], [1.489, 2.038, 3.761], [5.568, 7.074, 1.262], [0.542, 4.902, 7.222], [4.305, 2.628, 8.604], [7.098, 8.025, 5.794], [10.319, 1.556, 10.434], [4.791, 8.496, 3.499]], "Si": [[5.984, 7.878, 2.58], [3.478, 9.45, 3.335], [3.162, 1.536, 8.596], [7.478, 10.45, 2.508], [9.681, 4.782, 7.938], [8.137, 7.331, 4.7], [3.228, 9.781, 0.192], [4.046, 10.26, 6.127], [1.982, 8.361, 5.498], [4.346, 4.235, 5.837], [8.616, 7.02, 9.849], [1.157, 7.55, 10.059], [8.681, 4.252, 5.196], [4.559, 4.193, 2.787], [2.29, 5.006, 0.734], [8.402, 0.712, 7.898], [10.449, 2.199, 4.015], [0.145, 2.174, 8.894], [7.008, 9.632, 5.635]]}}, "run_times": ["a learned potential's quench at 7 K/ps in LAMMPS, 4 melts to a run, 4 runs (398 to 403 atoms): 2,748 to 2,830 s each on 4 vCPUs (Intel Xeon).", "a learned potential's quench of 6 small cells in LAMMPS (82 atoms): 259 s on 4 vCPUs (AMD EPYC).", "r²SCAN relaxation, 6 runs (77 to 82 atoms): 16 to 92 s each on 16 vCPUs (AMD EPYC, Intel Xeon).", "r²SCAN single point, 6 runs (77 to 82 atoms): 5 to 17 s each on 16 vCPUs (AMD EPYC, Intel Xeon).", "HSE06 single point, 6 runs (77 to 82 atoms): 21 to 42 s each on 16 vCPUs (AMD EPYC, Intel Xeon)."]}